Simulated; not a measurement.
{"formula": "Cu2Cr3HfSe8", "space_group": "R-3m", "property": "Bader charges", "method": {"name": "r²SCAN, with Bader's analysis of the density", "program": "our DFT code", "known_error": "In our tests on over 100 crystals, our DFT code's and VASP's mean charges of an element differed by 0.01 e in the median, and by about 0.3 e at most, in perchlorates, where our DFT code's match a calculation with all the electrons."}, "notes": ["Sites are numbered by element in the order of the structure's list, and are given only where an element's atoms differ by 0.05 e or more.", "A Bader charge is not an oxidation state: in a salt it's usually smaller, and in an alloy it also counts how the atoms share the space.", "Our own script averages the atoms' charges, and gives any maximum of the density on a bond between two like atoms of a non-metal or metalloid to those atoms.", "Electrons between the atoms, as in an electride, count as an atom's unless the density has a maximum there.", "The values leave out spin–orbit coupling.", "The remaining notes are on the crystal's structure and ground state.", "Without a U, r²SCAN can turn an insulating sulfide or selenide with moments into a metal, as r²SCAN did GaV₄S₈ in our tests, though most such metals had no gap in HSE06 either.", "r²SCAN can give a metal moments that are too large, or that the real one lacks, and can choose the wrong order."], "caution": "The crystal's structure or ground state is in some doubt; see the notes after the results.", "structure": {"cell": {"a": 7.492, "c": 18.017}, "sites": [["Cu", "6c", 0, 0, 0.3733], ["Cr", "9d", 0.5, 0, 0.5], ["Hf", "3a", 0, 0, 0], ["Se", "6c", 0, 0, 0.2415], ["Se", "18h", 0.1622, 0.8378, 0.0889]], "relaxed_in": "r²SCAN", "starting_structure": "a guess, made by putting other elements into another crystal's structure, and relaxing or resizing it with learned potentials"}, "values": {"mean_charges_e": {"Cu": 0.5, "Cr": 1.25, "Hf": 2.09, "Se": -0.86}, "charges_of_unlike_sites_e": {"Se1": -0.79, "Se2": -0.88}, "mean_basin_volumes_Å3": {"Cu": 15.0, "Cr": 10.8, "Hf": 13.0, "Se": 27.1}}, "ground_state": {"method": "r²SCAN", "program": "our DFT code", "energy_above_hull_meV_per_atom": 6, "magnetic_order": "ferromagnetic", "kind_of_order_is_decided_in_this_method": false}, "notes_on_the_results": {"notes": ["The remaining notes are on the crystal's structure and ground state.", "The magnetic order is undecided, since the lowest states are too close to rank with confidence."]}, "run_times": {"this_property": ["Our DFT code, r²SCAN single point with Bader charges (14 atoms, 400 k-points, spin-polarised): 73 s on 16 vCPUs (AMD EPYC)."]}}